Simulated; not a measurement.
{"formula": "Y4ZnGe3", "space_group": "Pmm2", "property": "magnetic ground state among collinear orders", "method": {"name": "r²SCAN", "program": "dft", "known_error": "On metals with no moment on V to Ni or in an f shell in our tests, it told rightly whether a magnet has a net moment or is an antiferromagnet in 4 of 7, gave moments to 7 of 18 that have no magnetic order, and made weak magnets' moments several times too large. Its competing phases and elements may have used any of our builds. Put on one zero, their energies agreed within 0.13 meV per atom in nine of ten, but about one magnetic run in fifty ended in another state."}, "notes": ["The moments are spins alone, and a site's is that within a sphere whose radius is about 0.4 of its atom's shortest bond.", "A label such as Y1 counts that element's sites, in the structure's order."], "caution": "Some of these results are doubtful; see the notes after them.", "values": {"magnetic_order": "antiferromagnetic", "kind_of_order_is_decided_in_this_method": true, "net_moment_μB_per_formula_unit": 0.0, "site_moments_μB": {"Y1": [0.08, -0.08], "Y2": [0.07, -0.07], "Y3": [0.06, -0.06], "Y4": [0.11, -0.11], "Ge1": [0.01, -0.01], "Ge2": [0.02, -0.02], "Ge3": [0.01, -0.01]}, "list_of_orders": [{"order": "the ground state's order (spins opposed in all of the Y1–Y3 pairs at 3.59 Å and none of the Y1–Y1 pairs at 4.26 Å)", "energy_meV_per_magnetic_atom": -1.9}, {"order": "parallel spins", "energy_meV_per_magnetic_atom": 0}, {"order": "spins opposed in all of the Y1–Y3 pairs at 3.59 Å and all of the Y1–Y1 pairs at 4.26 Å", "energy_meV_per_magnetic_atom": 3.0}]}, "structure": {"cell": {"a": 4.015, "b": 4.247, "c": 10.817}, "sites": [["Y", "1a", 0, 0, 0], ["Y", "1b", 0, 0.5, 0.497], ["Y", "1c", 0.5, 0, 0.2761], ["Y", "1d", 0.5, 0.5, 0.7785], ["Zn", "1a", 0, 0, 0.71], ["Ge", "1b", 0, 0.5, 0.2232], ["Ge", "1c", 0.5, 0, 0.5599], ["Ge", "1d", 0.5, 0.5, 0.056]], "relaxed_in": "r²SCAN", "starting_structure": "a guess, made by putting other elements into a known structure and scaling its cell"}, "ground_state": {"method": "r²SCAN", "program": "dft", "energy_above_hull_meV_per_atom": 61}, "notes_on_the_results": {"notes": ["By their coarse meshes of k-points, the list's energies can be several meV off.", "Spins are opposed in all of the Y1–Y3 pairs at 3.60 Å and in none of the Y2–Y4 pairs at 3.65 Å. Each spin is spread over several atoms or lies between them. The spin density's absolute value adds up to 1.00 μB per formula unit, and the moments within atomic spheres, without their signs, to 0.35. The state that counts as parallel spins has a net moment of 0.62 μB per formula unit. DFT often gives a metal weak moments that the real one lacks, so this one's may not be real.", "This is the lowest state found from 17 collinear starts. The list's distances and energies, per Y, are from rougher runs with fewer k-points, on the structure relaxed from parallel spins. With the two compared states relaxed and with the full k-points, this state lies 1.0 meV per Y below parallel spins. Most of the moment lies outside the spheres of the atoms that count as magnetic, so these energies aren't couplings between those atoms' spins. The list leaves out the starts that lost their opposed spins, or that were compared only on other k-points. On the structure relaxed from parallel spins, this order lies 0.9 meV per Y below them with the full k-points, and 1.3 below them with a finer mesh."]}}